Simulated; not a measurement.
{"material": "R-3m Th₃N₄(01-15) on P6₃mc CdBr₂(0001)", "family": "junctions of semiconductors and insulators", "design": {"substrate": "CdBr2", "film": "Th3N4", "fit": 1}, "method": "One abrupt interface between two stoichiometric slabs in vacuum, at 0 K, with the film strained to the substrate. Each crystal was relaxed beforehand in r²SCAN+rVV10 in VASP. The learned potential PET-MAD ranked its faces and endings, and with D3 chose the arrangement, and but for a ferromagnet set the film's thinning and inner displacements and each slab's far face, which DFT holds as they are. r²SCAN+rVV10 in our DFT code (PAW, 480 eV, dipole correction) relaxed up to 6 Å on each side of the interface, and the same atoms of each slab alone, for up to three pairs of endings. The values are those of the pair with the highest work of separation less what its two cuts cost in the potential. Band edges are those of the unstrained bulk crystals in HSE06, plus any spin–orbit shift from r²SCAN in VASP, lined up by the atoms' potentials in each slab's middle, and followed to the interface along any field there.", "check_against_measurements": {"summary": "The valence offsets were compared with published measurements on 103 pairs, whatever face was measured, and the conduction offsets on 40, many of them derived from measured gaps. They were 0.91 and 0.93 eV off (root mean square). Half of the valence offsets were within 0.38 eV, but 19 missed by over 1 eV, and the worst by 3.9 eV. Sorted afterwards, those with a face that is said to be made neutral by a partly filled plane, or with a warning of a field, did no better than predicting no change, and those with a gap of over 6 eV were about 1.2 eV off. The work and the dipole are unchecked. About a fifth of the library was added after this comparison: most of its magnets, ordered alloys and semimetals, every crystal of over 24 atoms, and those with Pr, Nd or a noble gas.", "properties": {"valence offset": {"bar": "missed, with a mean error in a change of 0.92 eV, against a bar of 0.35 and 1.76 for predicting no change", "least_change_taken_as_resolved": "0.95 eV"}, "conduction offset": {"bar": "missed, with a mean error in a change of 0.70 eV, against a bar of 0.35 and 1.42 for predicting no change", "least_change_taken_as_resolved": "0.95 eV"}}}, "known_limit": "Our DFT code often warns that a k-mesh, which is shifted off Γ, lacks the crystal's symmetry. For 107 bulk crystals with that warning, the HSE06 gaps were within 0.1 eV of VASP's. Its effect on the slabs is untested.", "warnings": ["Nothing tests whether the two crystals would react, or whether this interface could be grown. Other faces, endings or oxygen contents can give very different values."], "caution": "Some of these results are doubtful; see the notes after them.", "substrate": {"formula": "CdBr2", "space_group": "P6_3mc", "lattice_lengths_A": [3.99, 3.99, 12.612], "face": "(0001)", "cells_in_the_ending": 1, "outer_planes_before_relaxing": "Br, Cd at 1.6 Å", "hse06_gap_eV": 3.89, "spin_orbit_coupling_included": true, "bare_ionisation_energy_eV": 7.82, "bare_electron_affinity_eV": 3.94}, "film": {"formula": "Th3N4", "space_group": "R-3m", "lattice_lengths_A": [3.872, 3.872, 27.299], "face": "(01-15)", "cells_in_the_ending": 1, "outer_planes_before_relaxing": "N, ThN at 0.6 Å, Th at 1.0 Å, ThN at 1.3 Å", "hse06_gap_eV": 2.23, "spin_orbit_coupling_included": true, "bare_ionisation_energy_eV": 3.89, "bare_electron_affinity_eV": 1.66}, "fit": "1 cell of Th₃N₄(01-15) on 3 of CdBr₂(0001), with [2-1-10] along [11-20], in 41.4 Å² and 85 atoms; the film is strained by +3.0% and −2.9% in the plane and −0.6% along its normal", "values": {"valence_offset_eV": 3.68, "conduction_offset_eV": 2.02, "work_of_separation_J_per_m2": 0.36, "shortest_distance_across_A": 3.24, "interface_dipole_eV": -0.25, "alignment": "staggered (type II), with the lower conduction edge in CdBr₂ and the higher valence edge in Th₃N₄"}, "standard_errors": {"valence_offset_eV": 0.2, "conduction_offset_eV": 0.2}, "definitions": {"valence_offset_eV": "The film's valence edge less the substrate's.", "conduction_offset_eV": "The film's conduction edge less the substrate's.", "work_of_separation_J_per_m2": "The energy to part the interface into two relaxed slabs, with the film still strained.", "shortest_distance_across_A": "The shortest distance between an atom of the substrate and one of the film.", "interface_dipole_eV": "How far joining raises the film's levels against the substrate's, from where a common vacuum level puts them.", "standard_errors": "Rough allowances for tied endings, a field in a slab or charge in r²SCAN's bands. They aren't statistical, and leave out the method's own error."}, "search": ["the learned potential PET-MAD, with D3's dispersion, relaxed 32 placings, and has a work of separation of 0.62 J/m² for this one", "CdBr₂ ends, before relaxing and in one cell of its face, in Br, Cd at 1.6 Å", "Th₃N₄ ends, before relaxing and in one cell of its face, in N, ThN at 0.6 Å, Th at 1.0 Å, ThN at 1.3 Å"], "other_endings": [], "bonding": "shortest distance across 3.24 Å (N–Br, the film's atom first); contacts within 1.17 times their covalent radii and 0.7 Å of both atoms' shortest: Th–Br 7.3 per nm² at 3.37–3.72 Å", "structure": {"cell_A": [[3.99, 0.0, 0.0], [-1.995, 10.366, 0.0], [0.0, 0.0, 56.0]], "symbols": "Br Cd Br Br Cd Br Br Cd Br Br Cd Br Br Cd Br Br Cd Br Br Cd Br Br Cd Br Br Cd Br Br Cd Br Br Cd Br Br Cd Br N N Th Th Th N N N N Th Th Th N N N N Th Th Th N N N N Th Th Th N N N N Th Th Th N N N N Th Th Th N N N N Th Th Th N N", "substrate_atoms": 36, "positions_from_the_learned_potential_A": [[0.0, 2.3, 6.52], [2.0, 1.15, 8.08], [2.0, 10.36, 9.64], [2.0, 1.15, 12.79], [-0.0, 2.3, 14.36], [0.0, 0.0, 15.93], [-0.0, 2.3, 19.09], [2.0, 1.15, 20.66], [0.0, 0.0, 22.23], [1.98, 1.14, 25.4], [-0.03, 2.26, 26.93], [-1.99, 10.37, 28.54], [2.0, 5.75, 6.52], [0.0, 4.6, 8.08], [2.0, 3.45, 9.64], [-0.0, 4.61, 12.79], [2.0, 5.76, 14.36], [2.0, 3.46, 15.93], [2.0, 5.76, 19.09], [-0.0, 4.61, 20.66], [2.0, 3.46, 22.23], [-0.02, 4.47, 25.26], [2.01, 5.71, 26.62], [1.9, 3.45, 28.54], [0.0, 9.21, 6.52], [2.0, 8.06, 8.08], [0.0, 6.91, 9.64], [2.0, 8.06, 12.79], [-0.0, 9.21, 14.36], [-0.0, 6.91, 15.93], [-0.0, 9.21, 19.09], [2.0, 8.06, 20.66], [-0.0, 6.91, 22.23], [2.03, 8.11, 25.3], [0.01, 9.2, 26.87], [0.13, 6.8, 28.26], [-0.86, 9.29, 49.48], [1.14, 2.42, 48.52], [1.13, 10.32, 48.97], [3.13, 3.75, 48.45], [-0.86, 7.39, 48.27], [1.16, 5.44, 48.16], [1.13, 8.38, 47.68], [3.13, 0.63, 46.78], [3.14, 3.8, 46.23], [1.13, 1.7, 46.22], [1.14, 5.44, 45.82], [1.14, 9.05, 45.47], [-0.85, 6.97, 45.6], [-0.86, 10.04, 44.87], [1.14, 2.41, 44.0], [1.14, 5.55, 43.39], [3.13, 3.48, 43.38], [-0.85, 7.13, 43.05], [1.14, 0.42, 42.71], [1.14, 8.71, 42.71], [3.14, 1.49, 42.09], [3.13, 4.11, 41.16], [-0.86, 7.26, 40.55], [1.14, 5.18, 40.54], [1.14, 8.83, 40.21], [3.14, 2.13, 39.88], [1.14, 0.05, 39.87], [1.14, 3.2, 39.25], [1.14, 5.82, 38.32], [1.14, 8.96, 37.71], [-0.86, 6.89, 37.7], [1.14, 0.17, 37.37], [1.14, 3.83, 37.04], [3.14, 1.75, 37.03], [-0.85, 4.9, 36.41], [-0.9, 7.63, 35.56], [1.09, 0.31, 34.89], [1.08, 8.63, 34.92], [3.17, 1.82, 34.57], [-0.91, 5.58, 34.21], [1.24, 3.46, 34.23], [1.1, 6.66, 33.69], [0.95, 9.3, 32.71], [3.44, 1.9, 32.25], [-1.07, 10.2, 32.01], [1.15, 3.52, 31.94], [0.9, 7.22, 31.46], [-0.68, 4.93, 31.91], [-1.07, 8.23, 31.02]], "relaxed_positions_A": [[0.0, 2.3, 6.52], [2.0, 1.15, 8.08], [2.0, 10.36, 9.64], [2.0, 1.15, 12.79], [0.0, 2.3, 14.36], [0.0, 0.0, 15.93], [0.0, 2.3, 19.09], [2.0, 1.15, 20.66], [0.0, 0.0, 22.23], [1.97, 1.06, 25.42], [-0.03, 2.2, 26.98], [-2.01, 10.35, 28.6], [2.0, 5.75, 6.52], [0.0, 4.6, 8.08], [2.0, 3.45, 9.64], [0.0, 4.61, 12.79], [2.0, 5.76, 14.36], [2.0, 3.46, 15.93], [2.0, 5.76, 19.09], [0.0, 4.61, 20.66], [2.0, 3.46, 22.23], [-0.05, 4.45, 25.3], [1.98, 5.66, 26.76], [1.93, 3.42, 28.53], [0.0, 9.21, 6.52], [2.0, 8.06, 8.08], [0.0, 6.91, 9.64], [2.0, 8.06, 12.79], [0.0, 9.21, 14.36], [0.0, 6.91, 15.93], [0.0, 9.21, 19.09], [2.0, 8.06, 20.66], [0.0, 6.91, 22.23], [2.0, 8.07, 25.4], [-0.02, 9.16, 27.04], [0.07, 6.74, 28.37], [-0.88, 9.21, 49.6], [1.12, 2.35, 48.65], [1.11, 10.25, 49.1], [3.11, 3.68, 48.58], [-0.88, 7.32, 48.39], [1.14, 5.36, 48.28], [1.11, 8.31, 47.81], [3.11, 0.55, 46.91], [3.12, 3.73, 46.35], [1.12, 1.63, 46.35], [1.12, 5.37, 45.95], [1.12, 8.98, 45.6], [-0.87, 6.89, 45.73], [-0.88, 9.97, 44.99], [1.12, 2.34, 44.13], [1.12, 5.48, 43.52], [3.11, 3.41, 43.51], [-0.87, 7.06, 43.18], [1.12, 0.35, 42.84], [1.12, 8.64, 42.83], [3.12, 1.42, 42.22], [3.11, 4.04, 41.29], [-0.88, 7.18, 40.68], [1.12, 5.11, 40.67], [1.12, 8.76, 40.34], [3.12, 2.05, 40.0], [1.12, -0.02, 40.0], [1.12, 3.12, 39.38], [1.12, 5.74, 38.45], [1.12, 8.89, 37.84], [-0.88, 6.81, 37.83], [1.12, 0.1, 37.5], [1.12, 3.76, 37.16], [3.12, 1.68, 37.16], [-0.87, 4.83, 36.54], [-0.87, 7.63, 35.67], [1.11, 0.33, 34.93], [1.12, 8.62, 35.02], [3.12, 1.86, 34.65], [-0.86, 5.58, 34.31], [1.13, 3.47, 34.27], [1.13, 6.65, 33.74], [1.09, 9.34, 32.8], [3.1, 1.94, 32.26], [-0.91, 10.31, 32.16], [1.17, 3.6, 31.97], [1.08, 7.31, 31.53], [-0.85, 5.01, 31.91], [-0.91, 8.36, 31.0]], "largest_force_eV_per_A": 0.063}, "notes_on_the_results": {"warnings": ["In r²SCAN's narrower gaps the two crystals' bands overlap, so charge that passes between them may make the offsets too small."]}, "run_times": ["structure search with the learned potential PET-MAD and D3 (85 atoms): 175 s on 16 vCPUs (AMD EPYC).", "r²SCAN+rVV10 potentials and edges of a bulk crystal in our DFT code, 2 runs (6 to 7 atoms): 5 to 6 s each on 16 vCPUs (AMD EPYC).", "HSE06 band edges of a bulk crystal in our DFT code, 2 runs (6 to 7 atoms): 7 to 9 s each on 16 vCPUs (AMD EPYC).", "r²SCAN+rVV10 relaxation of a slab in our DFT code, 3 runs (36 to 85 atoms): 21 to 2,125 s each on 16 vCPUs (AMD EPYC, Intel Xeon).", "r²SCAN+rVV10 single point of a slab in our DFT code, 3 runs (36 to 85 atoms): 15 to 565 s each on 16 vCPUs (AMD EPYC, Intel Xeon)."]}